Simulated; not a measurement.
{"reaction": "Ta(CH3)3Cl2 + SiH2Cl2 → Ta(CH3)2Cl3 + SiH2ClCH3", "what": "Exchange of ligands in the gas: CH3 on Ta changes places with Cl on the Si of SiH2Cl2.", "about": "One reaction of two uncharged molecules in the gas. The first is a precursor for atomic layer or chemical vapour deposition, a fragment of one or the product of its earlier exchanges, and the other a co-reactant, etchant, by-product or radical that it may meet. Such reactions run where doses overlap, and are only analogues of those on a surface. The reaction was listed by rule, so the same pair may react faster in another way, and its molecules may never have been made. Each is taken as a monomer, though some, such as BH3 and many of Al's, dimerise. Formulas show which atoms are joined, and no multiple bonds.", "method": {"program": "PySCF 2.15.1, in Gaussian basis sets with density fitting. Elements beyond Kr have scalar-relativistic core potentials, and lighter ones no relativity.", "search": "The learned potential OrbMol-v2 searched each molecule's shapes, conformers and spins. It sought the path from random guesses with the bonds half made, and by drawing the free molecules together, and followed each saddle down on both sides. Isomers of one complex are taken to interconvert freely.", "structures": "The lowest few forms of each molecule and the lowest path's saddles were relaxed in ωB97X-D3(BJ), in def2-TZVP with def2-SVP on C and H. So were that path's intermediates, and the reactants' complex and the deepest one where the potential binds them by over 34 kJ/mol, in one whole spin. That functional also gave the harmonic vibrations (by finite differences), the dipoles, the Mayer bond orders and the Hirshfeld charges, whose free atoms are spherical, spin-restricted Hartree–Fock ones.", "energies": "Single points on those structures in def2-TZVPD, with no counterpoise correction. ωB97M-V is the main method, and each molecule has the spin that is lowest in it. Open shells are unrestricted, and so is a singlet saddle, pair's complex or molecule with a partly filled d shell, where ωB97X-D3(BJ) finds that lower. Those states were tested for stability only in that functional, from which the others start. The d⁰ molecules of Cr, Ru and Os were tested too, unless a doubt says otherwise, but are taken as open shells only where all four functionals prefer that by 8 kJ/mol or more, since exact exchange favours it. Other singlet molecules are restricted and untested. r²SCAN has no exact exchange, and usually puts barriers too low. Spin–orbit coupling is left out, but for the levels of free O, OH and halogen atoms, which are from separate first-order PBE0 runs in our DFT code.", "CCSD(T)": "On restricted Hartree–Fock orbitals with a frozen core, in def2-TZVPP, plus MP2's change on going to def2-QZVPP. It isn't extrapolated to a complete basis. Transition metals' outer s and p shells, and the d shells of Ga to Br and In to I, are correlated in these valence bases with no counterpoise correction, which overbinds their saddles and complexes (by up to 26 kJ/mol, or 39%, in a few tests in MP2).", "thermal_terms": "Ideal gases at 1 bar, of rigid rotors with unscaled harmonic vibrations, each in one conformer. The entropy of modes under about 100 cm⁻¹ is damped by Grimme's formula. All the methods share these terms.", "rates": "Transition-state theory from the free reactants over each saddle, with Eckart's tunnelling. That is in series with their meeting, as hard spheres 5 Å across, and with the products' parting, by detailed balance with such a meeting (or for a single product, with its falling apart at kT/h). They're forward rates, in the limit of high pressure, with any complex in a steady state. An error of 10 kJ/mol changes one eightfold at 300 °C. The shared entropies' error can be tenfold too, and isn't in the spread."}, "known_errors": ["Against measurements on small molecules, ωB97M-V missed three of our five marks. Its reaction enthalpies are off by 7 kJ/mol on average (8%) in 27 cases with no transition metal, which passed, and by 20 (24%) in 14 with one, which missed. Its 16 rates of abstraction are off threefold on average, which passed. Its 12 other rates are off twentyfold, and their changes between like cases by 106%, which missed. The worst are its only two of transition metals: Ti(NMe2)4 with NH3 is ten million times too slow, for no known reason, and Fe(CO)4 with H2, which changes spin, 20,000 times too fast. Its 20 activation energies are off by 7 kJ/mol (42%), which missed. In that order CCSD(T), which lacks that Ti case, is off by 6%, 16%, elevenfold, eightfold and 21%. Four more cases have no calculated rate. Nearly all the rates are of silanes and germanes, and none is of Mo, W, Ru, Rh or Ir, nor of an exchange between centres, a silylation, an addition to an oxo or a transfer of O.", "In 47 random cases with a rate, most of them small, a separate search from other random starts gave one over ten times higher in 1 (2%), by 300,000 times, and over ten times lower in 2.", "DFT refines only the potential's lowest saddle for a stage, unless that fails. "], "molecules": {"Ta(CH3)3Cl2": {"spin": "singlet", "reacting_bonds": ["Ta–C 2.14 Å, order 1.10"], "charges_e": ["Ta +0.68"], "dipole_D": 0.05, "symmetry_number": 6}, "SiH2Cl2": {"spin": "singlet", "reacting_bonds": ["Si–Cl 2.04 Å, order 1.18"], "charges_e": ["Si +0.35"], "dipole_D": 1.23, "symmetry_number": 2}, "Ta(CH3)2Cl3": {"spin": "singlet", "reacting_bonds": ["Ta–Cl 2.32 Å, order 1.13"], "charges_e": ["Ta +0.65"], "dipole_D": 1.41, "symmetry_number": 2}, "SiH2ClCH3": {"spin": "singlet", "reacting_bonds": ["Si–C 1.86 Å, order 1.13"], "charges_e": ["Si +0.35"], "dipole_D": 1.95, "symmetry_number": 1}}, "reaction_enthalpy_at_298_K_kJ_mol": {"ωB97M-V": -65.9, "PW6B95-D3(BJ)": -69.8, "PBE0-D3(BJ)": -69.2, "r²SCAN-D4": -70.4, "CCSD(T)": -67.9, "range": "4.5 kJ/mol, 7% of their mean size", "signs": "agree"}, "of_which_zero_point_kJ_mol": 4.2, "reaction_entropy_at_298_K_J_mol_K": 4.4, "ωB97M-V_reaction_free_energy_at_1_bar_kJ_mol": {"100 °C": -68.0, "200 °C": -68.9, "300 °C": -69.9, "400 °C": -71.0}, "paths": [{"whole_spin": "singlet", "tries": 128, "path": "The lowest found. A lower one may exist.", "stages": [{"saddle_between": "the reactants' complex and the products' complex, by descents on the potential, whose saddle is like this one", "imaginary_mode_cm-1": "215i", "enthalpy_over_the_free_reactants_at_298_K_kJ_mol": {"ωB97M-V": 133.6, "PW6B95-D3(BJ)": 124.3, "PBE0-D3(BJ)": 130.4, "r²SCAN-D4": 138.1, "range": "13.8 kJ/mol, 10% of their mean size", "signs": "agree"}, "of_which_zero_point_kJ_mol": 7.9, "entropy_at_298_K_J_mol_K": -191.8, "parting": ["Ta–C 2.21 Å, order 0.83", "Si–Cl 2.21 Å, order 0.82"], "forming": ["Ta–Cl 2.71 Å, order 0.35", "Si–C 2.45 Å, order 0.36"], "charge_on_the_first_reactants_atoms_e": 0.05, "structure_Å": "Ta 0.00 0.00 0.00; C 2.11 -0.37 0.56; H 2.96 -0.12 1.22; H 2.52 -0.69 -0.41; H 1.69 -1.25 1.10; C -1.83 1.05 0.41; H -1.77 2.14 0.30; H -2.48 0.65 -0.38; H -2.27 0.80 1.39; C -0.24 -1.23 -1.74; H -1.28 -1.12 -2.11; H 0.43 -0.93 -2.55; H -0.09 -2.30 -1.50; Cl 0.50 1.78 -1.40; Cl -0.87 -1.72 1.30; Cl 3.73 1.84 -0.57; Si 2.40 2.02 1.04; H 1.96 3.40 0.80; H 3.30 1.83 2.19; Cl 0.55 1.57 2.15"}], "lowest_complexes_found": [{"what": "the reactants' complex", "enthalpy_over_the_free_reactants_at_298_K_kJ_mol": {"ωB97M-V": -12.8, "PW6B95-D3(BJ)": -15.3, "PBE0-D3(BJ)": -11.8, "r²SCAN-D4": -8.4, "range": "6.9 kJ/mol, 57% of their mean size", "signs": "agree"}, "entropy_at_298_K_J_mol_K": -144.9, "parting": ["Ta–C 2.14 Å, order 1.11", "Si–Cl 2.05 Å, order 1.12"], "forming": ["Ta–Cl 3.78 Å, order 0.06", "Si–C 4.13 Å, order 0.00"], "charge_on_the_first_reactants_atoms_e": -0.01}]}], "rates": {"°C": [100, 200, 300, 400], "log10_rate_constant_cm3_per_molecule_and_s": {"ωB97M-V": [-35.1, -30.9, -28.2, -26.2], "PW6B95-D3(BJ)": [-33.8, -29.9, -27.3, -25.5], "PBE0-D3(BJ)": [-34.6, -30.6, -27.9, -25.9], "r²SCAN-D4": [-35.7, -31.4, -28.6, -26.5], "range": [1.9, 1.5, 1.3, 1.0]}, "ωB97M-V_log10_chance_per_collision": [-25.5, -21.4, -18.7, -16.7], "ωB97M-V_limited_at_300_°C_by": "a saddle", "ωB97M-V_tunnelling_factor_at_the_highest_saddle": [1.0, 1.0, 1.0, 1.0]}, "run_times": ["search over shapes, conformers and spins, with the learned potential OrbMol-v2, 4 runs (5 to 15 atoms): 13 to 43 s each on 4 vCPUs (AMD EPYC, Intel Xeon).", "ωB97X-D3(BJ) relaxations and vibrations, and single points in four functionals, in PySCF, 2 runs (12 to 15 atoms): 528 to 556 s each on 8 vCPUs (AMD EPYC).", "ωB97X-D3(BJ) relaxations and vibrations, and single points in four functionals, in PySCF, 2 runs (5 to 8 atoms): 65 to 66 s each on 4 vCPUs (AMD EPYC).", "search for a reaction's path, with the learned potential OrbMol-v2, 2 runs (20 atoms): 270 to 357 s each on 16 vCPUs (Intel Xeon).", "ωB97X-D3(BJ) saddle search and vibrations, and single points in four functionals, in PySCF (20 atoms): 1,152 s on 16 vCPUs (Intel Xeon).", "ωB97X-D3(BJ) relaxation of a complex, its vibrations, and single points in four functionals, in PySCF (20 atoms): 1,211 s on 16 vCPUs (AMD EPYC).", "CCSD(T) in a triple-zeta basis, and MP2 in that and a quadruple-zeta one, in PySCF, 2 runs (12 to 15 atoms): 1,917 to 2,307 s each on 16 vCPUs (AMD EPYC).", "CCSD(T) in a triple-zeta basis, and MP2 in that and a quadruple-zeta one, in PySCF, 2 runs (5 to 8 atoms): 63 to 145 s each on 4 vCPUs (AMD EPYC)."]}